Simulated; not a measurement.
{"formula": "Mg2Rh4AlSi", "space_group": "P4/mmm", "property": "orbital make-up of the electronic states", "method": {"name": "r²SCAN, with Löwdin's projections of the states", "program": "our DFT code", "known_error": "In our tests on 61 crystals, our DFT code and VASP agreed within 0.05 eV on a centre and 1 point on a share nine times in ten, but another choice of orbitals often changes a share by 10 to 60% of itself, and typically moves a centre by 0.1 eV, or by 0.3 for an early metal's d and 0.7 for a metal's p."}, "notes": ["Our DFT code projects the states on free atoms' orbitals, made orthogonal by Löwdin's method, and our own script averages over energy, so counts and shares are approximate.", "A shell's centre is the mean energy of the middle 80% of its filled states, over all its element's atoms, and its marks are the means around their 10% and 90% points. Its count includes its share of the bonds, so a formally empty shell has one too.", "Energies are from the Fermi level, and states are counted down to −12 eV, or −17 for Al 3p and Si 3p. A shell may have gaps between its marks, so its centre is a mean and needn't be a level. Weight in a distant band can pull a mark far out, and the centre too.", "Densities of states are of both spins, and are converged to about 5%, except beside narrow peaks and in dips. Those at the Fermi level are averaged over about 0.1 eV, so beside a steep edge they take in its tail.", "The rest of the states lies in shells that aren't named, such as most elements' outer s, or in no orbital, as between the atoms. Most metals' empty p shells aren't projected on, so their neighbours' counts and shares take in part of that weight."], "structure": {"cell": {"a": 4.233, "c": 6.002}, "sites": [["Mg", "1a", 0, 0, 0], ["Mg", "1d", 0.5, 0.5, 0.5], ["Rh", "4i", 0, 0.5, 0.2433], ["Al", "1b", 0, 0, 0.5], ["Si", "1c", 0.5, 0.5, 0]], "relaxed_in": "r²SCAN", "starting_structure": "a guess, made by putting other elements into a known structure and scaling its cell"}, "values": {"filled_shells": {"Rh 4d": {"electrons_per_atom": 8.6, "centre_eV": -2.81, "lower_mark_eV": -4.9, "upper_mark_eV": -1.3}, "Al 3p": {"electrons_per_atom": 2.3, "centre_eV": -3.75, "lower_mark_eV": -6.1, "upper_mark_eV": -1.2}, "Si 3p": {"electrons_per_atom": 2.9, "centre_eV": -4.55, "lower_mark_eV": -6.2, "upper_mark_eV": -1.5}}, "states_at_the_fermi_level_per_eV_per_atom": 0.18, "mean_states_per_eV_per_atom_in_ranges_from_the_fermi_level": {"−1.5 to 0 eV": 0.53, "−0.3 to 0 eV": 0.2, "0 to 0.3 eV": 0.14, "0 to 1.5 eV": 0.33}, "shares_at_the_fermi_level_percent": {"Rh 4d": 67, "Si 3p": 9, "Al 3p": 7, "the rest": 17}, "states_at_the_fermi_level_per_eV_per_atom_of_its_element": {"Rh 4d": 0.24, "Al 3p": 0.11, "Si 3p": 0.13}}, "ground_state": {"method": "r²SCAN", "program": "our DFT code", "energy_above_hull_meV_per_atom": 0, "magnetic_order": "none"}, "notes_on_the_results": {"notes": ["Within 1.5 eV of the Fermi level the density of states, per eV and atom and averaged over about 0.1 eV, is highest (1.39) at the lower end of that range. Within 1.5 eV of the Fermi level it is lowest (0.13) at +0.20 eV."]}, "run_times": {"this_property": ["Our DFT code, r²SCAN single point with density of states (8 atoms, 486 k-points, 2,816-point k-mesh for the density of states): 14 s on 16 vCPUs (AMD EPYC)."]}}